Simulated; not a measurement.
{"series": "The ideal strength of LiNbO3-type crystals in tension along [1 0 -1 0]", "what_changes": "the crystal", "about": "These values are gathered from the members' own records, and the series may have further members that aren't given here. A pair of members is compared in the methods that have both. The methods disagree on it if two put it in opposite orders, each by more than any stated margin, and it's otherwise too close to tell if one is within that margin. Signs are counted likewise. A percentage is null where the mean size is within the margin. Agreement between methods doesn't show that they're right.", "quantities": [{"quantity": "the peak stress, in GPa", "methods_and_checks": ["The ideal strength is the first peak of the true stress against the engineering strain, along a path that keeps the cell's periodicity and the symmetry that the load leaves. It is an upper bound for a crystal with no defects, and real ones usually fail far below it. Each functional followed its own path in VASP 6.6.1 (a patched build), but any value of HSE06's is an estimate from a single point. On the cases calculated so far, the main method missed its check against published measurements, most of them taken from abstracts or at second hand: the limit in tension should be at least the strength of the best whiskers, nanowires and sheets, and was 2.4 times that at the median of 31 axes. But it was over 10% below in 5, mostly fcc metals along [1 1 0], whose measurements are themselves doubtful. Over all, the order was right in 84% of the pairs whose measurements differ by over 30%."], "members": [{"member": "LiNbO3-type LiNbO3", "note": "The functionals peak at very different strains, so they may not fail in the same way.", "r2SCAN": 9.91, "PBEsol": 9.83, "RPBE": 4.1, "HSE06": 8.27}, {"member": "LiNbO3-type LiTaO3", "r2SCAN": 13.4, "PBEsol": 12.9, "RPBE": 6.98, "HSE06": 12.3}], "agreement": {"margin": 0.2, "all methods": {"on_each_member's_sign": {"agree": 2, "disagree": 0}, "on_each_pair's_order": {"agree": 1, "disagree": 0}}, "PBEsol against r2SCAN": {"on_each_member's_sign": {"agree": 2, "disagree": 0}, "on_each_pair's_order": {"agree": 1, "disagree": 0}, "mean_difference": -0.29, "mean_absolute_difference_as_percent_of_the_mean_size": 2.5, "mean_absolute_difference_in_changes_between_members_as_percent_of_their_mean_size": 12.0}, "RPBE against r2SCAN": {"on_each_member's_sign": {"agree": 2, "disagree": 0}, "on_each_pair's_order": {"agree": 1, "disagree": 0}, "mean_difference": -6.12, "mean_absolute_difference_as_percent_of_the_mean_size": 52.5, "mean_absolute_difference_in_changes_between_members_as_percent_of_their_mean_size": 17.5}, "HSE06 against r2SCAN": {"on_each_member's_sign": {"agree": 2, "disagree": 0}, "on_each_pair's_order": {"agree": 1, "disagree": 0}, "mean_difference": -1.37, "mean_absolute_difference_as_percent_of_the_mean_size": 11.8, "mean_absolute_difference_in_changes_between_members_as_percent_of_their_mean_size": 15.5}}}, {"quantity": "the strain at the peak, in per cent", "methods_and_checks": ["The ideal strength is the first peak of the true stress against the engineering strain, along a path that keeps the cell's periodicity and the symmetry that the load leaves. It is an upper bound for a crystal with no defects, and real ones usually fail far below it. Each functional followed its own path in VASP 6.6.1 (a patched build), but any value of HSE06's is an estimate from a single point. On the cases calculated so far, the main method missed its check against published measurements, most of them taken from abstracts or at second hand: the limit in tension should be at least the strength of the best whiskers, nanowires and sheets, and was 2.4 times that at the median of 31 axes. But it was over 10% below in 5, mostly fcc metals along [1 1 0], whose measurements are themselves doubtful. Over all, the order was right in 84% of the pairs whose measurements differ by over 30%."], "members": [{"member": "LiNbO3-type LiNbO3", "note": "The functionals peak at very different strains, so they may not fail in the same way.", "r2SCAN": 8.8, "PBEsol": 8.8, "RPBE": 5.3}, {"member": "LiNbO3-type LiTaO3", "r2SCAN": 8.8, "PBEsol": 9.3, "RPBE": 6.2}], "agreement": {"margin": 2.0, "all methods": {"on_each_member's_sign": {"agree": 2, "disagree": 0}, "on_each_pair's_order": {"agree": 0, "disagree": 0, "too_close_to_tell": 1}}, "PBEsol against r2SCAN": {"on_each_member's_sign": {"agree": 2, "disagree": 0}, "on_each_pair's_order": {"agree": 0, "disagree": 0, "too_close_to_tell": 1}, "mean_difference": 0.25, "mean_absolute_difference_as_percent_of_the_mean_size": 2.8, "mean_absolute_difference_in_changes_between_members_as_percent_of_their_mean_size": null}, "RPBE against r2SCAN": {"on_each_member's_sign": {"agree": 2, "disagree": 0}, "on_each_pair's_order": {"agree": 0, "disagree": 0, "too_close_to_tell": 1}, "mean_difference": -3.05, "mean_absolute_difference_as_percent_of_the_mean_size": 34.7, "mean_absolute_difference_in_changes_between_members_as_percent_of_their_mean_size": null}}}]}